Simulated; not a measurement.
{"formula": "Fr3Ca2I7", "space_group": "I4/mmm", "property": "Bader charges", "method": {"name": "r²SCAN+rVV10, with Bader's analysis of the density", "program": "our DFT code", "known_error": "In our tests on over 100 crystals, our DFT code's and VASP's mean charges of an element differed by 0.01 e in the median, and by about 0.3 e at most, in perchlorates, where our DFT code's match a calculation with all the electrons."}, "notes": ["A Bader charge is not an oxidation state: in a salt it's usually smaller, and in an alloy it also counts how the atoms share the space.", "Our own script averages the atoms' charges, and gives any maximum of the density on a bond between two like atoms of a non-metal or metalloid to those atoms.", "The values leave out spin–orbit coupling.", "The remaining notes are on the crystal's structure and ground state.", "Nearly all the compounds of Fr from which the hull is built are copies of like elements' compounds, so a missing competing phase is likelier than usual.", "The gap of a halide in r²SCAN+rVV10 is typically 25 to 35% too narrow, by our tests.", "With spin–orbit coupling a gap in r²SCAN+rVV10 is usually too narrow, so it needn't be nearer the real one than the gap without."], "structure": {"cell": {"a": 6.097, "c": 31.386}, "sites": [["Fr", "2a", 0, 0, 0], ["Fr", "4e", 0, 0, 0.1801], ["Ca", "4e", 0, 0, 0.4007], ["I", "2b", 0, 0, 0.5], ["I", "4e", 0, 0, 0.3029], ["I", "8g", 0, 0.5, 0.0941]], "relaxed_in": "r²SCAN+rVV10", "starting_structure": "a guess, made by putting other elements into another crystal's structure, with its cell estimated from like compounds, by learned potentials and a fit to DFT's volumes"}, "values": {"mean_charges_e": {"Fr": 0.85, "Ca": 1.51, "I": -0.8}, "mean_basin_volumes_Å3": {"Fr": 47.8, "Ca": 14.1, "I": 55.5}}, "ground_state": {"method": "r²SCAN+rVV10", "program": "our DFT code", "energy_above_hull_meV_per_atom": 13, "magnetic_order": "none"}, "notes_on_the_results": {"notes": ["The basins leave out 4% of the cell, where the density is under 0.001 electrons per bohr³."]}, "run_times": {"this_property": ["Our DFT code, r²SCAN+rVV10 single point with Bader charges (12 atoms, 72 k-points): 50 s on 4 vCPUs (Intel Xeon)."]}}